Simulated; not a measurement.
{"series": "Guests on sites of S at the I2 stacking fault on (0 0 0 1) in wurtzite CdS", "what_changes": "the guest", "about": "These values are gathered from the members' own records, and the series may have further members that aren't given here. A pair of members is compared in the methods that have both. The methods disagree on it if two put it in opposite orders, each by more than any stated margin, and it's otherwise too close to tell if one is within that margin. Signs are counted likewise. A percentage is null where the mean size is within the margin. Agreement between methods doesn't show that they're right.", "quantities": [{"quantity": "the segregation energy on the site nearest the fault's middle, in eV", "methods_and_checks": [{"for": ["a vacancy of S, neutral", "O on a site of S, neutral", "Se on a site of S, neutral", "Te on a site of S, neutral"], "about": "Each energy is against a site far from the fault, and is negative where the fault binds the guest. r²SCAN relaxed a member in the DFT code, with plane waves and PAW, and any other functional is a single point on that structure, scaled to its own volume but for HSE06 and TASK. No segregation energy has been checked against a measurement."}, {"for": ["N on a site of S, at a charge of −1", "P on a site of S, at a charge of −1", "As on a site of S, at a charge of −1", "Sb on a site of S, at a charge of −1"], "about": "Each energy is against a site far from the fault, and is negative where the fault binds the guest. The fault is polar: in r²SCAN an electron's potential energy steps by −0.079 eV across it, as the height rises towards the cation face. So a negative guest lies 0.079 eV higher anywhere below the fault, until free carriers screen the step. Its energies are shifted to count from the crystal on the other side, with the repeated cell's own field taken out. Every method takes r²SCAN's step, so they agree more than they otherwise would. r²SCAN relaxed a member in the DFT code, with plane waves and PAW, and any other functional is a single point on that structure, scaled to its own volume but for HSE06 and TASK. No segregation energy has been checked against a measurement."}, {"for": ["F on a site of S, at a charge of +1", "Cl on a site of S, at a charge of +1", "Br on a site of S, at a charge of +1", "I on a site of S, at a charge of +1"], "about": "Each energy is against a site far from the fault, and is negative where the fault binds the guest. The fault is polar: in r²SCAN an electron's potential energy steps by −0.079 eV across it, as the height rises towards the cation face. So a positive guest lies 0.079 eV higher anywhere above the fault, until free carriers screen the step. Its energies are shifted to count from the crystal on the other side, with the repeated cell's own field taken out. Every method takes r²SCAN's step, so they agree more than they otherwise would. r²SCAN relaxed a member in the DFT code, with plane waves and PAW, and any other functional is a single point on that structure, scaled to its own volume but for HSE06 and TASK. No segregation energy has been checked against a measurement."}], "members": [{"member": "a vacancy of S, neutral", "r2SCAN": 0.012, "HSE06": 0.018, "PBEsol": 0.014}, {"member": "N on a site of S, at a charge of −1", "r2SCAN": 0.048, "HSE06": 0.054, "PBEsol": 0.043}, {"member": "O on a site of S, neutral", "r2SCAN": 0.028, "HSE06": 0.032, "PBEsol": 0.024}, {"member": "F on a site of S, at a charge of +1", "note": "The guest or a neighbour lies off its site at the reference, and some sites have another form or direction, which feels its images differently. In five such cases, the DFT code's r²SCAN energies in a cell with twice the sites differed by 0.01 to 0.04 eV (2 to 28%) at the main site, and by up to 0.09 eV at others.", "r2SCAN": 0.047, "HSE06": 0.04, "PBEsol": 0.048}, {"member": "P on a site of S, at a charge of −1", "r2SCAN": 0.023, "HSE06": 0.025, "PBEsol": 0.022}, {"member": "Cl on a site of S, at a charge of +1", "r2SCAN": 0.031, "HSE06": 0.029, "PBEsol": 0.034}, {"member": "As on a site of S, at a charge of −1", "r2SCAN": 0.018, "HSE06": 0.019, "PBEsol": 0.018}, {"member": "Se on a site of S, neutral", "r2SCAN": -0.009, "HSE06": -0.01, "PBEsol": -0.008}, {"member": "Br on a site of S, at a charge of +1", "r2SCAN": 0.022, "HSE06": 0.02, "PBEsol": 0.026}, {"member": "Sb on a site of S, at a charge of −1", "r2SCAN": 0.003, "HSE06": 0.004, "PBEsol": 0.008}, {"member": "Te on a site of S, neutral", "r2SCAN": -0.026, "HSE06": -0.027, "PBEsol": -0.02}, {"member": "I on a site of S, at a charge of +1", "r2SCAN": 0.009, "HSE06": 0.007, "PBEsol": 0.016}], "agreement": {"margin": 0.01, "all methods": {"on_each_member's_sign": {"agree": 9, "disagree": 0, "too_close_to_tell": 3}, "on_each_pair's_order": {"agree": 41, "disagree": 0, "too_close_to_tell": 25}}, "HSE06 against r2SCAN": {"on_each_member's_sign": {"agree": 9, "disagree": 0, "too_close_to_tell": 3}, "on_each_pair's_order": {"agree": 47, "disagree": 0, "too_close_to_tell": 19}, "mean_difference": 0.000417, "mean_absolute_difference_as_percent_of_the_mean_size": 12.7, "mean_absolute_difference_in_changes_between_members_as_percent_of_their_mean_size": 17.3}, "PBEsol against r2SCAN": {"on_each_member's_sign": {"agree": 9, "disagree": 0, "too_close_to_tell": 3}, "on_each_pair's_order": {"agree": 43, "disagree": 0, "too_close_to_tell": 23}, "mean_difference": 0.00158, "mean_absolute_difference_as_percent_of_the_mean_size": 14.1, "mean_absolute_difference_in_changes_between_members_as_percent_of_their_mean_size": 17.7}}}, {"quantity": "the segregation energy on the next site, 3.0 Å from the fault's middle, in eV", "methods_and_checks": [{"for": ["a vacancy of S, neutral", "O on a site of S, neutral", "Se on a site of S, neutral", "Te on a site of S, neutral"], "about": "Each energy is against a site far from the fault, and is negative where the fault binds the guest. r²SCAN relaxed a member in the DFT code, with plane waves and PAW, and any other functional is a single point on that structure, scaled to its own volume but for HSE06 and TASK. No segregation energy has been checked against a measurement."}, {"for": ["N on a site of S, at a charge of −1", "P on a site of S, at a charge of −1", "As on a site of S, at a charge of −1", "Sb on a site of S, at a charge of −1"], "about": "Each energy is against a site far from the fault, and is negative where the fault binds the guest. The fault is polar: in r²SCAN an electron's potential energy steps by −0.079 eV across it, as the height rises towards the cation face. So a negative guest lies 0.079 eV higher anywhere below the fault, until free carriers screen the step. Its energies are shifted to count from the crystal on the other side, with the repeated cell's own field taken out. Every method takes r²SCAN's step, so they agree more than they otherwise would. r²SCAN relaxed a member in the DFT code, with plane waves and PAW, and any other functional is a single point on that structure, scaled to its own volume but for HSE06 and TASK. No segregation energy has been checked against a measurement."}, {"for": ["F on a site of S, at a charge of +1", "Cl on a site of S, at a charge of +1", "Br on a site of S, at a charge of +1", "I on a site of S, at a charge of +1"], "about": "Each energy is against a site far from the fault, and is negative where the fault binds the guest. The fault is polar: in r²SCAN an electron's potential energy steps by −0.079 eV across it, as the height rises towards the cation face. So a positive guest lies 0.079 eV higher anywhere above the fault, until free carriers screen the step. Its energies are shifted to count from the crystal on the other side, with the repeated cell's own field taken out. Every method takes r²SCAN's step, so they agree more than they otherwise would. r²SCAN relaxed a member in the DFT code, with plane waves and PAW, and any other functional is a single point on that structure, scaled to its own volume but for HSE06 and TASK. No segregation energy has been checked against a measurement."}], "members": [{"member": "a vacancy of S, neutral", "r2SCAN": 0.017, "HSE06": 0.023, "PBEsol": 0.02}, {"member": "N on a site of S, at a charge of −1", "r2SCAN": 0.015, "HSE06": 0.02, "PBEsol": 0.014}, {"member": "O on a site of S, neutral", "r2SCAN": 0.025, "HSE06": 0.029, "PBEsol": 0.023}, {"member": "F on a site of S, at a charge of +1", "note": "The guest or a neighbour lies off its site at the reference, and some sites have another form or direction, which feels its images differently. In five such cases, the DFT code's r²SCAN energies in a cell with twice the sites differed by 0.01 to 0.04 eV (2 to 28%) at the main site, and by up to 0.09 eV at others.", "r2SCAN": 0.09, "HSE06": 0.09, "PBEsol": 0.088}, {"member": "P on a site of S, at a charge of −1", "r2SCAN": -0.004, "HSE06": -0.004, "PBEsol": -0.002}, {"member": "Cl on a site of S, at a charge of +1", "r2SCAN": 0.072, "HSE06": 0.071, "PBEsol": 0.071}, {"member": "As on a site of S, at a charge of −1", "r2SCAN": -0.006, "HSE06": -0.007, "PBEsol": -0.005}, {"member": "Se on a site of S, neutral", "r2SCAN": -0.007, "HSE06": -0.007, "PBEsol": -0.006}, {"member": "Br on a site of S, at a charge of +1", "r2SCAN": 0.066, "HSE06": 0.066, "PBEsol": 0.066}, {"member": "Sb on a site of S, at a charge of −1", "r2SCAN": -0.012, "HSE06": -0.015, "PBEsol": -0.009}, {"member": "Te on a site of S, neutral", "r2SCAN": -0.016, "HSE06": -0.017, "PBEsol": -0.013}, {"member": "I on a site of S, at a charge of +1", "r2SCAN": 0.061, "HSE06": 0.061, "PBEsol": 0.062}], "agreement": {"margin": 0.01, "all methods": {"on_each_member's_sign": {"agree": 8, "disagree": 0, "too_close_to_tell": 4}, "on_each_pair's_order": {"agree": 51, "disagree": 0, "too_close_to_tell": 15}}, "HSE06 against r2SCAN": {"on_each_member's_sign": {"agree": 9, "disagree": 0, "too_close_to_tell": 3}, "on_each_pair's_order": {"agree": 51, "disagree": 0, "too_close_to_tell": 15}, "mean_difference": 0.00075, "mean_absolute_difference_as_percent_of_the_mean_size": 5.4, "mean_absolute_difference_in_changes_between_members_as_percent_of_their_mean_size": 6.8}, "PBEsol against r2SCAN": {"on_each_member's_sign": {"agree": 8, "disagree": 0, "too_close_to_tell": 4}, "on_each_pair's_order": {"agree": 51, "disagree": 0, "too_close_to_tell": 15}, "mean_difference": 0.000667, "mean_absolute_difference_as_percent_of_the_mean_size": 5.1, "mean_absolute_difference_in_changes_between_members_as_percent_of_their_mean_size": 5.1}}}]}